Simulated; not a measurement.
{"subject": "Segregation of N to the Σ7 (111) twist boundary of Cu (fcc)", "series": ["Guests at the Σ7 (111) twist boundary of Cu (fcc), in which the guest changes", "N at the grain boundaries of Cu (fcc), in which the boundary changes", "N at the Σ7 (111) twist boundary of fcc metals, in which the host changes"], "method": "Plane-wave PAW r²SCAN, at a cutoff of 510 eV, with no spin–orbit coupling, zero-point energy or entropy. The periodic cell has 273 sites and one guest for every 1.16 nm² of the boundary, 11.6 Å from its images. Its size is fixed, and its second boundary, whose atoms are held, is 14.6 Å away. The learned potential PET-MAD proposed forms at the boundary from 104 starts. r²SCAN relaxed 7 of those forms, mostly the likeliest to be lowest. The perfect crystal, in a cell of 108 sites, was searched likewise. The starts had the guest both on sites and in holes, and an atom that it replaces goes to the perfect crystal. The boundary has more symmetry than the whole cell, so some of the forms that were relaxed may be near copies. Only the lowest of any that match is listed. A guest beside a vacancy wasn't tried, and a large one may lie lower there. Relaxations ran to 0.015 eV/Å, looser than the program's default, on 4 k-points with a Gaussian smearing of 0.25 eV. Each energy is a single point on 20 k-points, at a smearing of 0.15 eV, with a search for lower electronic states, extrapolated to no smearing. In those the program solves a few k-points and interpolates to the rest, which isn't its default, and the search's trials take a coarser mesh. The other cells' meshes are about as dense. The other methods are such single points on r²SCAN's lowest structures, scaled to their own volume of Cu: PBEsol (480 eV, lengths × 0.9964) and RPBE (480 eV, lengths × 1.0269). Neighbours are an element's atoms up to 1.25 times as far as its nearest. A segregation energy is a form's energy less that of the guest's lowest form in the perfect crystal, so a negative one means that the boundary binds it. Whether the guest would dissolve or precipitate isn't tested.", "known_errors": "In our tests on 14 cases in metals, twice the area moved the lowest segregation energy by 0.04 eV on average (6% of the mean size, and at most 0.20 eV), and the change in the work of separation by 0.05 eV on average (5% of the mean size, and at most 0.39 eV). Harder searches on other potentials found a form over 0.05 eV lower, in the bulk or at the boundary, in none of 40 random cases, and on the faces in 1 of 40.", "lab_check": "This sort missed its lab check, of segregation energies in metals. Differences between guests' enthalpies in one metal were off by 0.43 eV, or 139% of their measured size. The median of three of our higher-energy boundaries stood for a polycrystal. Ours is the lowest site's energy at 0 K, while a measurement is made hot, and averages over many sites.", "clean_boundary": {"method": "r²SCAN", "crystal": "fcc", "sigma": 7, "disorientation_deg": 38.21, "energy_J_m2": 0.41, "excess_volume_A": 0.11, "work_of_separation_J_m2": 2.73, "roomiest_hole_radius_A": 1.83, "roomiest_hole_radius_in_the_bulk_A": 1.79, "repeat_in_coincidence_cells": 1, "found_by": "A search of 3,445 trials on interatomic potentials, ranked by the learned PET-MAD, varied the grains' slide, the boundary's number of atoms and its repeat, at the crystal's composition. r²SCAN relaxed the lowest candidates, and this is the lowest of those that ended soundly, or the simplest that ties with it. Another form lies within 3% of its energy."}, "in_the_perfect_crystal": [{"form": "interstitial", "r²SCAN": {"nearest_site_of_the_clean_cell_A": 1.79, "guest_to_neighbours_A": {"Cu": [1.91, 1.91, 1.91, 1.91, 1.91, 1.91]}, "guest_Voronoi_volume_A3": 7.0, "largest_move_of_the_host_A": 0.13, "guest_Bader_charge_e": -1.26}}, {"form": "off its site, with one Cu site left empty 1.6 Å away", "r²SCAN": {"site_without_the_guest": {"neighbours": "12 Cu at a mean 2.53 Å", "Voronoi_volume_A3": 11.4}, "guest_off_that_site_A": 1.63, "guest_to_neighbours_A": {"Cu": [1.88, 1.89, 1.89, 1.89, 1.98]}, "guest_Voronoi_volume_A3": 9.6, "largest_move_of_the_host_A": 0.1, "guest_Bader_charge_e": -1.16, "above_the_lowest_eV": 0.8}}], "at_the_boundary": [{"form": "interstitial, on the plane", "r²SCAN": {"nearest_site_of_the_clean_cell_A": 1.8, "guest_to_neighbours_A": {"Cu": [1.94, 1.94, 1.94, 1.95, 1.95, 1.96]}, "guest_Voronoi_volume_A3": 7.7, "largest_move_of_the_host_A": 0.16, "guest_Bader_charge_e": -1.21, "segregation_energy_eV": -0.66}}, {"form": "interstitial, on the plane", "r²SCAN": {"nearest_site_of_the_clean_cell_A": 1.52, "guest_to_neighbours_A": {"Cu": [1.89, 1.9, 1.93, 1.96, 2.01, 2.04]}, "guest_Voronoi_volume_A3": 7.7, "largest_move_of_the_host_A": 0.42, "guest_Bader_charge_e": -1.21, "segregation_energy_eV": -0.4}}, {"form": "interstitial, on the plane", "r²SCAN": {"nearest_site_of_the_clean_cell_A": 1.63, "guest_to_neighbours_A": {"Cu": [1.9, 1.91, 1.94, 1.94, 1.97, 2.0]}, "guest_Voronoi_volume_A3": 7.4, "largest_move_of_the_host_A": 0.27, "guest_Bader_charge_e": -1.22, "segregation_energy_eV": -0.34}}], "lowest_form": {"segregation_energy_eV": {"r²SCAN": -0.66, "PBEsol": -0.67, "RPBE": -0.54}, "agreement": "The methods agree on the sign. In r²SCAN, PBEsol and RPBE the boundary binds the guest. They span 0.13 eV, or 19% of the largest."}, "cohesion": {"method": "The cell is parted at the weakest cut that was found for the clean boundary (others may be as weak) by 13 Å of vacuum, with a dipole correction, and relaxed. The change in the work of separation is the guest's energy on the faces less that in its lowest form at the boundary (Rice and Wang's measure), so a positive one strengthens it and a negative one embrittles it. This is ideal brittle parting, with no plasticity, and it matters only as far as the guest gathers there. r²SCAN relaxed 3 of the potential's forms on the faces.", "lab_check": "This sort passed its lab check, of the sign of a guest's effect on cohesion in metals. Most of those measurements are loose, and the size of the change is unchecked.", "with_the_guest_in_its_lowest_form_on_or_just_under_either_face": {"form": "added, 1.1 Å beyond the outermost plane of a face", "r²SCAN": {"guest_to_neighbours_A": {"Cu": [1.82, 1.82, 1.82]}, "largest_move_of_the_host_A": 0.16, "guest_Bader_charge_e": -0.98, "change_in_work_function_eV": 0.17, "segregation_energy_eV": -0.69}, "change_in_work_of_separation_eV_per_guest": {"r²SCAN": -0.02, "PBEsol": -0.06, "RPBE": -0.16}, "at_this_coverage": {"r²SCAN": {"J_m2": 0.0, "percent_of_the_clean_work": -0.1}}, "agreement": "In PBEsol and RPBE it lowers the work of separation of the boundary. In r²SCAN the value is within 0.05 eV of zero. They span 0.14 eV, or 88% of the largest."}, "with_the_guest_left_where_that_cut_finds_it": "the same form"}, "structure": {"about": "The lowest form at the boundary, relaxed in r²SCAN, in Å, from the guest outwards. The boundary is normal to z.", "cell": [[10.034, 5.793, 0.0], [-10.034, 5.793, 0.0], [0.919, 1.847, 27.057]], "atoms": "N 0.00 0.00 0.00; Cu -1.03 1.13 -1.20; Cu -1.05 -1.12 1.18; Cu 1.50 -0.29 1.20; Cu 1.52 0.30 -1.18; Cu -0.47 -1.49 -1.17; Cu -0.48 1.50 1.16; Cu 0.94 -2.77 1.09; Cu 0.96 2.78 -1.09; Cu -2.89 -0.59 -1.09; Cu -2.91 0.60 1.09; Cu 1.94 2.26 1.09; Cu 1.96 -2.26 -1.09; Cu 0.46 -1.35 3.20; Cu 0.49 1.36 -3.20; Cu -1.43 -0.31 -3.19; Cu -1.45 0.32 3.19; Cu 0.97 -1.14 -3.19; Cu 0.95 1.15 3.19; Cu 3.35 -1.91 1.05; Cu -3.35 1.92 -1.05; Cu 3.37 1.92 -1.05; Cu -3.37 -1.91 1.05; Cu -1.40 3.61 -1.07; Cu -1.42 -3.61 1.07; Cu 0.01 -3.90 -1.05; Cu 3.84 0.62 1.07; Cu -0.01 3.91 1.05; Cu 3.87 -0.61 -1.06; Cu -2.43 -3.07 -1.07; Cu -2.45 3.07 1.06; Cu -1.92 2.21 -3.17; Cu -1.94 -2.20 3.17; Cu 2.89 -0.52 3.17; Cu 2.91 0.53 -3.16; Cu -0.96 -2.81 -3.16; Cu -0.98 2.82 3.15; Cu 2.38 -2.98 3.15; Cu -0.01 -3.82 3.16; Cu 2.40 2.99 -3.15; Cu -3.80 0.54 -3.15; Cu 0.01 3.83 -3.16; Cu -3.82 -0.53 3.15; Cu -3.33 -1.95 -3.16; Cu 3.33 1.96 3.16; Cu 1.43 -3.61 -3.15; Cu 3.35 -1.95 -3.16; Cu 1.41 3.62 3.15; Cu -3.35 1.97 3.16; Cu 0.01 -0.03 -5.24; Cu -0.01 0.05 5.24; Cu 0.48 -5.19 1.07; Cu 0.50 5.20 -1.07; Cu -4.75 -2.21 -1.07; Cu 4.25 3.07 1.07; Cu 4.27 -3.06 -1.07; Cu -4.77 2.21 1.07; Cu -5.25 0.32 -1.13; Cu -5.29 -0.31 1.13; Cu -0.49 -2.44 5.24; Cu -0.47 2.46 -5.23; Cu 1.91 -1.61 5.24; Cu -2.38 0.81 -5.23; Cu 1.93 1.63 -5.23; Cu -2.40 -0.79 5.23; Cu -1.90 -1.69 -5.23; Cu 2.40 -0.85 -5.23; Cu 2.38 0.87 5.23; Cu 0.48 -2.51 -5.23; Cu -1.92 1.71 5.23; Cu 0.46 2.53 5.23; Cu 5.68 -1.03 1.12; Cu 5.70 1.03 -1.12; Cu 4.77 -2.18 3.15; Cu -4.31 3.01 -3.15; Cu -4.33 -2.99 3.15; Cu 4.79 2.20 -3.15; Cu 5.25 0.32 3.17; Cu 5.27 -0.31 -3.17; Cu -0.45 -5.28 -3.15; Cu -0.48 5.29 3.15; Cu 6.25 1.44 1.13; Cu 6.28 -1.43 -1.12; Cu -5.71 -1.12 -3.17; Cu -5.73 1.14 3.17; Cu 1.42 -4.09 5.22; Cu 1.45 4.11 -5.22; Cu -4.28 -0.85 -5.22; Cu -2.89 -3.27 5.23; Cu -2.87 3.29 -5.23; Cu 4.30 -0.79 5.23; Cu 4.32 0.81 -5.22; Cu -4.31 0.87 5.22; Cu 2.87 -3.33 -5.22; Cu 2.85 3.35 5.22; Cu -1.42 -4.17 -5.22; Cu -1.44 4.19 5.22; Cu -6.22 1.36 -3.17; Cu -6.24 -1.35 3.17; Cu 3.81 -3.26 5.22; Cu -0.94 4.94 -5.22; Cu -4.77 1.63 -5.22; Cu -4.79 -1.61 5.22; Cu 4.76 1.70 5.23; Cu -3.81 -3.33 -5.22; Cu 4.78 -1.68 -5.22; Cu 0.97 -4.99 -5.22; Cu -3.83 3.35 5.23; Cu 0.95 5.01 5.22; Cu -7.09 -1.44 -1.12; Cu -7.11 1.45 1.12; Cu -0.94 1.08 -7.29; Cu 1.45 0.25 -7.29; Cu -0.97 -1.05 7.30; Cu 1.42 -0.23 7.30; Cu -0.47 -1.41 -7.29; Cu -0.49 1.43 7.29; Cu -7.69 1.02 -1.12; Cu 0.94 -2.71 7.29; Cu 0.97 2.73 -7.29; Cu -2.85 -0.58 -7.28; Cu -7.71 -1.02 1.12; Cu 1.92 -2.23 -7.29; Cu -2.88 0.61 7.29; Cu 1.90 2.26 7.29; Cu 7.14 -1.34 3.17; Cu 7.17 1.36 -3.17; Cu 8.10 -0.31 1.13; Cu 8.13 0.31 -1.13; Cu -1.42 3.56 -7.29; Cu -1.45 -3.53 7.30; Cu -3.33 1.90 -7.29; Cu 3.34 -1.88 7.29; Cu -3.35 -1.88 7.29; Cu 3.36 1.90 -7.29; Cu 3.81 0.60 7.29; Cu 3.83 -0.58 -7.28; Cu -2.37 -3.06 -7.29; Cu 0.01 -3.89 -7.28; Cu -2.40 3.09 7.29; Cu -0.01 3.92 7.29; Cu 7.64 1.13 3.18; Cu 7.66 -1.12 -3.17; Cu -6.68 -0.03 -5.23; Cu -6.20 -2.51 -5.22; Cu 6.68 0.04 5.23; Cu -6.70 0.05 5.23; Cu 6.70 -0.02 -5.23; Cu -8.11 -0.32 -3.16; Cu -8.13 0.33 3.16; Cu -5.24 0.25 -7.28; Cu -4.77 -2.23 -7.28; Cu -5.27 -0.23 7.29; Cu 4.31 -3.06 -7.28; Cu 4.29 3.08 7.29; Cu 2.40 -4.72 -7.28; Cu -4.79 2.26 7.29; Cu 2.38 4.74 7.29; Cu 5.73 -1.05 7.30; Cu 5.75 1.08 -7.28; Cu -1.42 -0.30 -9.34; Cu 0.49 1.36 -9.35; Cu -1.45 0.34 9.34; Cu 0.94 1.15 9.35; Cu 0.97 -1.13 -9.35; Cu 0.48 -1.33 9.37; Cu 6.20 1.43 7.29; Cu 6.22 -1.41 -7.29; Cu -1.90 2.18 -9.35; Cu 2.88 0.52 -9.35; Cu 2.86 -0.49 9.36; Cu -1.92 -2.14 9.37; Cu -0.94 -2.79 -9.35; Cu -0.95 2.83 9.34; Cu 2.39 -2.97 9.34; Cu -0.03 -3.80 9.36; Cu 0.01 3.84 -9.34; Cu -3.81 0.52 -9.34; Cu 2.41 3.00 -9.35; Cu -3.33 -1.96 -9.34; Cu -3.83 -0.49 9.35; Cu 3.36 -1.96 -9.34; Cu 1.45 -3.61 -9.35; Cu 3.32 1.99 9.36; Cu -3.37 2.00 9.36; Cu 1.43 3.66 9.37; Cu -7.15 -1.41 -7.28; Cu -7.18 1.43 7.28; Cu 9.07 0.88 5.23; Cu 5.24 0.34 9.34; Cu 5.27 -0.30 -9.34; Cu 4.78 -2.14 9.37; Cu 4.80 2.18 -9.35; Cu -2.85 -4.44 -9.35; Cu -0.46 -5.27 -9.34; Cu -2.87 4.46 9.36; Cu -0.49 5.31 9.35; Cu 8.11 -0.23 7.29; Cu 8.14 0.25 -7.29; Cu -5.72 -1.13 -9.35; Cu -5.75 1.15 9.34; Cu -6.20 1.36 -9.34; Cu -6.21 -1.33 9.36; Cu 5.74 2.83 9.34; Cu 5.75 -2.79 -9.34; Cu -0.07 0.03 11.39; Cu 0.01 -0.01 -11.40; Cu -1.91 1.79 11.37; Cu -2.38 0.79 -11.40; Cu -1.88 -1.69 -11.39; Cu 0.52 2.50 11.39; Cu 1.93 1.62 -11.41; Cu -0.46 2.47 -11.42; Cu 2.39 -0.86 -11.41; Cu 0.50 -2.52 -11.42; Cu -2.42 -0.73 11.43; Cu 1.95 -1.58 11.44; Cu 2.36 0.88 11.44; Cu -0.49 -2.41 11.46; Cu -9.54 -0.58 -7.28; Cu -9.57 0.61 7.28; Cu 7.63 1.15 9.35; Cu 7.66 -1.13 -9.35; Cu 1.43 -4.01 11.37; Cu 4.31 0.80 -11.39; Cu -2.85 3.27 -11.42; Cu 4.27 -0.73 11.43; Cu -4.30 -0.86 -11.41; Cu -1.42 -4.17 -11.41; Cu 2.89 -3.32 -11.42; Cu -4.32 0.88 11.44; Cu -1.40 4.21 11.44; Cu 2.86 3.39 11.46; Cu -8.11 -0.30 -9.34; Cu -8.14 0.34 9.34; Cu 4.78 1.79 11.37; Cu -4.76 1.62 -11.41; Cu 4.81 -1.69 -11.39; Cu 0.96 -5.00 -11.39; Cu -3.80 -3.32 -11.42; Cu -4.74 -1.58 11.44; Cu 0.92 5.07 11.43; Cu -3.83 3.39 11.46; Cu 6.62 0.03 11.39; Cu -6.17 2.50 11.39; Cu -6.68 -0.01 -11.40; Cu 6.70 -0.01 -11.40; Cu -6.19 -2.52 -11.42; Cu -6.76 0.03 11.39; Cu -0.41 -1.36 -13.44; Cu -1.00 1.11 -13.44; Cu 1.43 0.27 -13.49; Cu 7.21 2.50 11.39; Cu -2.85 -0.64 -13.42; Cu 1.02 2.73 -13.49; Cu 1.93 -2.24 -13.51; Cu 3.84 -0.64 -13.42; Cu 3.33 1.87 -13.48; Cu -3.35 1.87 -13.48; Cu -2.33 -3.07 -13.49; Cu -1.42 3.55 -13.51; Cu -0.01 -3.92 -13.48; Cu -8.57 -1.69 -11.39; Cu 2.34 -4.68 -13.44; Cu -5.26 0.27 -13.49; Cu -4.76 -2.24 -13.51; Cu 4.36 -3.07 -13.49; Cu 9.08 -0.86 -11.41; Cu 9.05 0.88 11.44; Cu 5.69 1.11 -13.44; Cu -1.91 -5.53 -13.49; Cu 6.28 -1.36 -13.44; Cu -7.10 -1.36 -13.44; Cu -9.54 -0.64 -13.42"}, "run_times": ["relaxations with the learned potential PET-MAD, which propose the guest's sites, 4 runs (108 to 273 atoms): 190 to 1,351 s each on 16 vCPUs (AMD EPYC, Intel Xeon).", "r²SCAN relaxation, 3 runs (108 to 109 atoms): 95 to 154 s each on 8 vCPUs (AMD EPYC).", "r²SCAN single point, with a search for lower electronic states, in the DFT code, 2 runs (108 to 273 atoms): 36 to 154 s each on one H200.", "r²SCAN single point, with a search for lower electronic states, in the DFT code, 2 runs (108 to 109 atoms): 411 to 414 s each on 16 vCPUs (AMD EPYC).", "PBEsol stresses of the perfect crystal, for its lattice, in the DFT code (1 atoms): 4 s on 16 vCPUs (AMD EPYC).", "PBEsol single point, with a search for lower electronic states, in the DFT code, 2 runs (108 to 109 atoms): 22 to 26 s each on one H200.", "RPBE stresses of the perfect crystal, for its lattice, in the DFT code (1 atoms): 5 s on 16 vCPUs (AMD EPYC).", "RPBE single point, with a search for lower electronic states, in the DFT code (109 atoms): 30 s on one H200.", "RPBE single point, with a search for lower electronic states, in the DFT code, 4 runs (108 to 274 atoms): 30 to 86 s each on one H100.", "r²SCAN relaxation, 13 runs (273 to 274 atoms): 306 to 794 s each on 32 vCPUs (AMD EPYC, Intel Xeon).", "r²SCAN single point, with a search for lower electronic states, in the DFT code, 7 runs (273 to 274 atoms): 1,323 to 2,823 s each on 32 vCPUs (AMD EPYC, Intel Xeon).", "PBEsol single point, with a search for lower electronic states, in the DFT code (274 atoms): 645 s on 32 vCPUs (Intel Xeon).", "PBEsol single point, with a search for lower electronic states, in the DFT code, 3 runs (273 to 274 atoms): 59 to 74 s each on one H100.", "RPBE single point, with a search for lower electronic states, in the DFT code (274 atoms): 893 s on 32 vCPUs (Intel Xeon).", "r²SCAN relaxation (273 atoms): 21 s on one H200.", "r²SCAN relaxation (273 atoms): 26 s on one H100.", "r²SCAN single point, with a search for lower electronic states, in the DFT code, 2 runs (274 atoms): 148 to 220 s each on one H100."]}